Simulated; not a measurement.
{"material": "amorphous Ge₃₈Te₆₂", "family": "chalcogenide glasses", "design": {"Ge": 38, "As": 0, "Sb": 0, "Si": 0, "Ga": 0, "chalcogens": {"Te": 100}}, "nominal_atomic_percent": {"Ge": 38, "Te": 62.0}, "method": "One small cell of this glass, which a learned potential quenched from the melt. r²SCAN-D3 in the DFT code relaxed the atoms without spin, in a cell whose volume the potential had set, and HSE06 was run on the result. A gap lies between a cell's highest filled and lowest empty levels at Γ. The gap without tail states leaves about four orbitals per hundred atoms out of each band. The formation energy is from the elements' crystals, with no correction. The quench is many orders of magnitude faster than any real melt's, and the glass has no hydrogen or pores, so a deposited film may be denser or lighter. This composition may crystallise or unmix when it is really melted. In tests r²SCAN-D3 lowered the potential's resting cells by 20 to 75 meV/atom, so the potential's structures are approximate.", "check_against_measurements": "None of these values has been checked against measurements.", "atoms_in_the_cell": {"Ge": 30, "Te": 49}, "shows_crystalline_order": false, "formation_energy_ev_per_atom": 0.056, "r2scan_gap_ev": 0.514, "r2scan_gap_without_tail_states_ev": 0.809, "hse06_gap_ev": 0.744, "hse06_gap_without_tail_states_ev": 1.107, "relaxation": {"converged": true, "steps": 23, "energy_change_ev": -2.551, "largest_force_left_ev_per_angstrom": 0.05}, "structure_from_the_learned_potential": {"cubic_cell_side_angstrom": 13.744, "positions_angstrom": {"Ge": [[1.64, 1.716, 3.755], [13.662, 3.693, 11.854], [11.351, 7.959, 2.604], [4.923, 0.237, 0.063], [4.606, 9.526, 4.034], [4.234, 8.108, 0.124], [6.251, 8.116, 10.229], [11.749, 9.78, 12.803], [11.921, 10.51, 5.897], [3.598, 13.047, 10.05], [11.872, 0.077, 3.746], [0.775, 4.357, 6.522], [13.025, 13.714, 10.221], [1.824, 7.475, 5.116], [6.985, 1.089, 7.398], [0.659, 0.543, 0.266], [6.114, 5.092, 12.892], [4.651, 12.674, 5.972], [7.251, 3.698, 4.291], [3.458, 5.173, 12.126], [0.464, 6.992, 13.512], [11.996, 3.392, 8.907], [5.424, 0.43, 3.736], [4.98, 6.55, 6.69], [11.674, 9.551, 9.476], [4.81, 2.449, 7.147], [6.78, 10.518, 1.573], [10.692, 13.214, 0.558], [8.758, 7.78, 12.675], [4.1, 1.7, 10.844]], "Te": [[7.546, 5.848, 10.764], [2.91, 13.421, 2.77], [10.43, 1.603, 2.226], [13.268, 9.268, 3.977], [12.102, 1.147, 12.611], [3.395, 3.406, 4.856], [3.081, 10.527, 5.84], [5.249, 3.129, 2.617], [11.315, 7.61, 11.246], [9.706, 7.021, 4.433], [0.668, 2.496, 9.493], [13.493, 1.181, 5.495], [6.201, 8.658, 7.663], [9.011, 4.911, 2.755], [4.816, 11.84, 12.201], [0.406, 2.86, 1.81], [6.569, 7.128, 0.857], [2.734, 2.618, 12.898], [10.998, 11.646, 10.974], [10.203, 12.165, 4.88], [7.697, 3.244, 0.275], [3.829, 8.319, 11.244], [12.114, 5.982, 0.984], [0.472, 9.507, 8.914], [13.659, 11.793, 7.472], [0.414, 5.451, 4.075], [10.979, 4.136, 11.164], [2.413, 6.415, 7.596], [10.305, 9.026, 7.326], [13.054, 12.378, 1.85], [7.022, 13.246, 1.684], [8.618, 1.731, 9.336], [0.518, 9.598, 13.548], [4.244, 3.827, 9.35], [6.916, 4.718, 6.699], [2.657, 6.132, 0.99], [12.161, 5.421, 7.389], [10.886, 1.324, 7.77], [0.911, 6.174, 11.021], [4.454, 6.9, 4.083], [6.507, 12.313, 7.807], [8.128, 1.298, 4.998], [3.808, 10.263, 1.605], [9.957, 9.666, 1.06], [7.059, 10.235, 4.24], [7.758, 9.887, 11.375], [6.544, 1.516, 11.949], [2.916, 0.457, 7.321], [1.381, 12.585, 11.479]]}}, "structure_relaxed_by_dft": {"cubic_cell_side_angstrom": 13.744, "positions_angstrom": {"Ge": [[1.802, 1.593, 3.83], [13.209, 3.68, 12.235], [11.353, 8.045, 2.901], [4.967, 0.153, 13.487], [4.506, 9.279, 3.672], [4.402, 7.919, 13.631], [6.166, 7.954, 10.346], [11.662, 9.593, 12.915], [11.828, 10.719, 5.963], [3.255, 13.421, 10.153], [12.072, 0.333, 4.061], [1.004, 4.458, 6.87], [12.661, 0.138, 10.333], [1.805, 7.434, 5.145], [6.997, 1.132, 6.933], [0.688, 0.396, 0.439], [6.049, 4.311, 12.614], [5.583, 11.92, 5.082], [7.315, 3.94, 4.122], [3.101, 5.109, 11.968], [0.449, 7.058, 0.029], [11.789, 3.871, 9.068], [5.438, 0.264, 3.535], [5.095, 6.7, 6.597], [11.671, 9.518, 9.538], [4.609, 1.932, 7.133], [6.859, 10.231, 1.208], [10.644, 13.333, 1.193], [8.668, 7.295, 12.803], [3.916, 1.925, 10.807]], "Te": [[7.564, 5.698, 10.742], [2.953, 13.269, 2.733], [10.772, 2.028, 2.587], [13.214, 9.324, 4.202], [12.019, 0.931, 12.929], [3.573, 3.18, 4.992], [3.271, 10.557, 5.529], [5.551, 3.296, 2.271], [11.177, 7.595, 11.251], [9.847, 7.058, 4.741], [0.279, 2.635, 9.81], [0.019, 1.302, 5.787], [6.375, 8.674, 7.787], [8.956, 5.374, 2.603], [4.962, 11.978, 11.482], [0.51, 2.769, 1.906], [6.595, 6.986, 0.974], [2.556, 2.586, 12.912], [11.101, 11.505, 11.186], [10.22, 12.576, 5.112], [7.867, 3.244, 0.64], [3.664, 8.191, 11.115], [12.113, 6.079, 1.222], [0.349, 9.367, 8.574], [13.72, 11.825, 7.402], [0.426, 5.313, 4.398], [10.543, 3.981, 11.329], [2.661, 6.627, 7.696], [10.124, 9.438, 7.461], [13.082, 12.488, 2.269], [6.952, 13.062, 1.43], [8.593, 1.759, 8.92], [0.418, 9.663, 0.043], [4.172, 3.741, 9.025], [6.874, 4.723, 6.602], [2.756, 6.071, 0.901], [12.73, 6.004, 7.951], [10.449, 2.802, 7.119], [0.58, 6.13, 11.324], [4.376, 6.697, 4.022], [6.869, 12.306, 7.323], [8.388, 1.583, 4.659], [3.955, 10.204, 1.148], [10.027, 9.713, 1.233], [7.033, 9.84, 4.073], [7.658, 9.581, 11.728], [6.395, 1.691, 11.618], [3.039, 13.591, 7.561], [1.081, 12.495, 11.121]]}}, "run_times": ["a learned potential's quench at 0.5 K/ps in LAMMPS, 4 melts to a run, 4 runs (400 atoms): 4,175 to 5,185 s each on 4 vCPUs (AMD EPYC, Intel Xeon).", "a learned potential's quench of 6 small cells in LAMMPS (79 atoms): 193 s on 4 vCPUs (AMD EPYC).", "r²SCAN-D3 relaxation, 6 runs (79 atoms): 114 to 786 s each on 16 vCPUs (AMD EPYC, Intel Xeon).", "r²SCAN-D3 single point, 6 runs (79 atoms): 8 to 24 s each on 16 vCPUs (AMD EPYC, Intel Xeon).", "HSE06 single point, 6 runs (79 atoms): 24 to 66 s each on 16 vCPUs (AMD EPYC, Intel Xeon)."]}